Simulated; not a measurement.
{"property": "migration barrier, by several methods", "host": "C", "host_structure": "diamond-cubic", "defect": "interstitial Hf", "charge": 0, "unpaired_electrons": 0, "definition": "The highest point of the lowest path that was found on which the guest can travel without end in at least one direction, counted from the defect's lowest form (a form is a relaxed local minimum), at a fixed charge and spin. As for diffusion in equilibrium, the path needn't pass through that form, though a guest that starts there has to get out of it first. The guest may take a host atom's site while that atom stays beside it (within 3.3 Å for the lowest form, unless the path has a lower one, and about 4.7 Å on the way, or 0.3 Å more in the larger cell). It leaves out the energy to form the defect, and any trapping at others. That path is r²SCAN's, for travel in all three dimensions, to within about 0.05 eV. A rough first look in r²SCAN tried the charges +4, +3, +2, +1 and 0, and set aside +4 and +3, for which it had no lowest form that held its carriers. This one was taken as the lowest of the rest over part of the gap. It needn't be the stable one at a given Fermi level.", "in_every_method": "The structures are r²SCAN's, in fixed supercells on the host's r²SCAN lattice, and the other methods' values are at those. A method shares the doubts of those that it builds on. There is no zero-point, thermal or spin–orbit term, and the two functionals have no added dispersion term. The values are for supercells with no spin polarisation, and a state with opposite moments on two parts of the defect can be lower.", "check_against_measurements": "The measured barriers were of guests and vacancies, mostly in silicon, all under 2.1 eV, and none of a halogen. RPA+ and CCSD(T) came no nearer than r²SCAN. The search can miss a lower form or path, which no later method would mend, and a measured barrier can include trapping or be along a harder direction.", "methods": [{"method": "r²SCAN", "program": "dft", "how": "Plane-wave PAW DFT, on the host's r²SCAN lattice, with the supercell fixed and all atoms free. Forms were relaxed from many starts and joined by climbing-image elastic bands, in r²SCAN at 420 eV, in 128 sites with one mean-value k-point. The search then went on from its low forms and hops in 432 sites with the Γ point. In all it took 132 relaxations and 134 bands in r²SCAN. r²SCAN's barrier is from single points on the deciding structures, at 520 eV with one mean-value k-point. Those runs were made earlier, and aren't among the times below.", "known_error": "It missed 20 measured barriers in covalent semiconductors by 0.11 eV on average (at worst 0.75 too low).", "barrier_eV": 3.27}, {"method": "HSE06", "program": "dft", "how": "r²SCAN's value, plus the change from r²SCAN to HSE06 in self-consistent single points, in 128 sites at 520 eV with one mean-value k-point.", "known_error": "It missed 20 measured barriers in covalent semiconductors by 0.14 eV on average (at worst 0.76 too low).", "doubts": ["Some of these results are doubtful; see the notes after them."], "barrier_eV": 3.27, "notes_on_the_results": {"doubts": ["In earlier runs, with the minimum in another orientation, r²SCAN's value in the smaller cell differed from the larger cell's by 0.27 eV. This and the later corrections are taken in the smaller cell."]}}, {"method": "RPA+ on r²SCAN's orbitals", "program": "dft", "how": "r²SCAN's value, plus the change from r²SCAN to exact exchange with random-phase correlation and a local short-range correction, evaluated once on r²SCAN's orbitals. That is for the whole cell of 128 sites at 500 eV, without the cores' correlation, at the one k-point (½, ½, 0).", "known_error": "It missed 19 measured barriers in covalent semiconductors by 0.11 eV on average (at worst 0.78 too low). Another k-point moved its change by up to 0.24 eV in a test with a small gap, and by 0.03 or less in four others.", "barrier_eV": 3.33, "each_run_with_its_scf": ["19.6 minutes on 32 vCPUs, with 24 GiB", "20.2 minutes on 32 vCPUs, with 24 GiB"]}, {"method": "RPA+ on HSE06's orbitals", "program": "dft", "how": "HSE06's value, plus the change from HSE06 to exact exchange with random-phase correlation and a local short-range correction, evaluated once on HSE06's orbitals. That is for the whole cell of 128 sites at 500 eV, without the cores' correlation, at the one k-point (½, ½, 0).", "known_error": "It missed 20 measured barriers in covalent semiconductors by 0.11 eV on average (at worst 0.77 too low). Other k-points moved its change by up to 0.05 eV in five hops in Si and Ge.", "barrier_eV": 3.33, "each_run_with_its_scf": ["21.1 minutes on 32 vCPUs, with 30 GiB", "22.9 minutes on 32 vCPUs, with 30 GiB"]}, {"method": "CCSD(T) embedded in RPA+", "program": "dft", "how": "The value in RPA+ on HSE06's orbitals, plus the change when coupled cluster with singles, doubles and perturbative triples replaces it for a region around the defect, in the same cell and at the same k-point. It keeps about 8 to 11 virtual natural orbitals for each occupied one, with an MP2 correction for more. The rest of the crystal stays in RPA+.", "known_error": "It missed 20 measured barriers in covalent semiconductors by 0.11 eV on average (at worst 0.73 too low). A larger region or more virtual orbitals moved it by up to 0.03 eV in five simple closed-shell hops.", "why_null": "It wasn't run, since a region of whole shells, with all the nearest neighbours of the atoms that change, would have over about 48 occupied orbitals, the limit that was set for these machines' memory.", "barrier_eV": null}], "structures": {"about": "r²SCAN's places in the smaller cell, in Å, of the atoms near the change, at the minimum and then at the saddle, where like atoms are paired by nearness. The saddle needn't lie beside the minimum, so the arrows needn't show a single hop, and an atom's periodic image may be nearer to the guest than the place that is shown.", "unit_cell_ang": [[3.56, 0.0, 0.0], [0.0, 3.56, 0.0], [0.0, 0.0, 3.56]], "supercell_ang": [[0.0, 7.12, 7.12], [7.12, 0.0, 7.12], [7.12, 7.12, 0.0]], "atoms": ["Hf 0.00 0.00 0.00 → -0.01 -0.01 -0.21", "C 0.09 0.09 1.95 → -0.38 -0.38 1.67", "C 1.18 1.18 1.89 → 1.60 1.60 1.77", "C 1.46 1.45 0.55 → 1.34 1.34 0.49", "C 2.42 0.59 2.49 → 2.46 0.66 2.43", "C 0.59 2.42 2.49 → 0.66 2.46 2.43", "C 0.70 -1.11 2.47 → 0.62 -1.16 2.39", "C -1.11 0.70 2.47 → -1.16 0.62 2.39", "C -1.34 -1.34 0.43 → -1.26 -1.26 0.63", "C 2.47 2.47 0.35 → 2.52 2.52 0.45", "C 0.52 -1.30 -1.39 → 0.53 -1.36 -1.42", "C -1.30 0.52 -1.39 → -1.36 0.53 -1.42", "C 0.11 1.92 -0.17 → 0.16 1.93 -0.13", "C 1.92 0.11 -0.17 → 1.93 0.16 -0.13", "C -0.30 -0.30 -2.23 → -0.34 -0.34 -2.26", "C 1.61 -0.30 3.38 → 1.53 -0.25 3.26", "C -0.30 1.61 3.38 → -0.25 1.53 3.26", "C -0.33 -2.14 -0.41 → -0.28 -2.17 -0.39", "C -2.14 -0.33 -0.41 → -2.17 -0.28 -0.39", "C 3.30 1.54 3.26 → 3.33 1.55 3.27", "C 1.54 3.30 3.25 → 1.55 3.33 3.27", "C -0.24 -2.01 3.24 → -0.24 -2.05 3.27", "C -2.01 -0.24 3.24 → -2.05 -0.24 3.27", "C 0.66 0.66 4.22 → 0.65 0.65 4.14", "C -2.07 -2.07 1.45 → -2.08 -2.08 1.49", "C 3.27 3.27 1.43 → 3.33 3.33 1.46", "C 1.53 -1.96 1.44 → 1.53 -1.98 1.43", "C -1.96 1.53 1.44 → -1.98 1.53 1.43", "C 3.35 -0.22 1.50 → 3.36 -0.21 1.49", "C -0.22 3.35 1.50 → -0.21 3.36 1.49", "C 2.44 2.44 4.16 → 2.44 2.44 4.15", "C -1.13 -1.13 4.14 → -1.13 -1.13 4.14", "C -1.14 -2.91 2.34 → -1.13 -2.93 2.36", "C -2.91 -1.14 2.34 → -2.93 -1.13 2.36", "C 2.49 -1.04 0.59 → 2.48 -1.02 0.59", "C -1.04 2.49 0.59 → -1.02 2.48 0.59", "C 4.19 2.42 2.34 → 4.21 2.43 2.35", "C 2.42 4.19 2.34 → 2.43 4.21 2.35", "C 3.44 1.62 -0.43 → 3.45 1.63 -0.40", "C 1.61 3.44 -0.43 → 1.63 3.45 -0.40", "C 2.56 0.72 -1.30 → 2.56 0.74 -1.27", "C 0.72 2.56 -1.30 → 0.74 2.56 -1.27", "C 1.56 1.56 -2.15 → 1.57 1.57 -2.13", "C 0.65 0.65 -3.02 → 0.64 0.64 -3.01", "C 0.64 -2.89 0.55 → 0.65 -2.93 0.54", "C -2.89 0.64 0.55 → -2.93 0.65 0.54", "C 4.23 0.69 0.56 → 4.25 0.69 0.56", "C 0.69 4.23 0.56 → 0.69 4.25 0.56", "C -0.24 -0.24 5.05 → -0.24 -0.24 5.02", "C 1.55 1.55 5.06 → 1.54 1.54 5.02", "C -2.04 1.54 -2.13 → -2.06 1.54 -2.15", "C 1.54 -2.04 -2.13 → 1.54 -2.06 -2.15"]}, "run_times": ["r²SCAN single point, in the DFT code, 3 runs (129 atoms): 9 to 10 s each on 16 vCPUs (AMD EPYC).", "HSE06 single point, in the DFT code, 2 runs (129 atoms): 28 to 33 s each on 16 vCPUs (AMD EPYC).", "RPA+ single point on r²SCAN's orbitals, in the DFT code, 2 runs (129 atoms): 1,179 to 1,213 s each on 32 vCPUs (AMD EPYC).", "RPA+ single point on HSE06's orbitals, in the DFT code, 2 runs (129 atoms): 1,267 to 1,374 s each on 32 vCPUs (AMD EPYC)."]}